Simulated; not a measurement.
{"material": "Pnma YCrO₃(100) on I-42d CuAlS₂(110)", "family": "junctions of semiconductors and insulators", "design": {"substrate": "CuAlS2", "film": "YCrO3", "fit": 1}, "method": "One abrupt interface between two stoichiometric slabs in vacuum, at 0 K, with the film strained to the substrate. Indices are on the axes of each space group's standard setting. Each crystal was relaxed beforehand in r²SCAN+rVV10 in VASP. The learned potential PET-MAD ranked its faces and endings, and with D3 chose the arrangement, and but for magnetic metals and some other magnets set the film's thinning and inner displacements and each slab's far face, which DFT holds as they are. r²SCAN+rVV10 in our DFT code (PAW, 480 eV, dipole correction) relaxed up to 6 Å on each side of the interface, and the same atoms of each slab alone, for up to three pairs of endings. The values are those of the pair with the highest work of separation less the cost of its two cuts, which is the potential's less what the bare slabs gain in DFT. Band edges are those of the unstrained bulk crystals in HSE06, plus any spin–orbit shift from r²SCAN in VASP, lined up by the atoms' potentials in each slab's middle, and followed to the interface along any field there.", "check_against_measurements": {"summary": "The valence offsets were compared with published measurements on 103 pairs, whatever face was measured, and the conduction offsets on 40, many of them derived from measured gaps. They were 0.91 and 0.93 eV off (root mean square). Half of the valence offsets were within 0.38 eV, but 19 missed by over 1 eV, and the worst by 3.9 eV. Sorted afterwards, those with a face that is said to be made neutral by a partly filled plane, or with a warning of a field, did no better than predicting no change, and those with a gap of over 6 eV were about 1.2 eV off. The work and the dipole are unchecked. About a fifth of the library was added after this comparison: most of its magnets, ordered alloys and semimetals, every crystal of over 24 atoms, and those with Pr, Nd or a noble gas.", "properties": {"valence offset": {"bar": "missed, with a mean error in a change of 0.92 eV, against a bar of 0.35 and 1.76 for predicting no change", "least_change_taken_as_resolved": "0.95 eV"}, "conduction offset": {"bar": "missed, with a mean error in a change of 0.70 eV, against a bar of 0.35 and 1.42 for predicting no change", "least_change_taken_as_resolved": "0.95 eV"}}}, "known_limit": "Our DFT code often warns that a k-mesh, which is shifted off Γ, lacks the crystal's symmetry. For 107 bulk crystals with that warning, the HSE06 gaps were within 0.1 eV of VASP's. Its effect on the slabs is untested.", "warnings": ["HSE06 can miss a magnet's gap by over 1 eV. It makes those of iron(III)'s and chromium(III)'s oxides too wide, and those of manganese(II)'s compounds too narrow.", "Nothing tests how far the two crystals would react in time, or whether this interface could be grown. Other faces, endings or oxygen contents can give very different values."], "substrate": {"formula": "CuAlS2", "space_group": "I-42d", "lattice_lengths_A": [5.277, 5.277, 10.446], "face": "(110)", "cells_in_the_ending": 1, "outer_planes_before_relaxing": "CuAlS₂, CuAlS₂ at 1.9 Å", "on_the_relaxed_bare_face": "each element's outermost atom lies at a depth of 0.0 Å for S, 0.9 Å for Cu and 0.9 Å for Al", "hse06_gap_eV": 3.14, "r2scan_rvv10_gap_without_spin_orbit_coupling_eV": 2.24, "spin_orbit_coupling_included": true, "bare_ionisation_energy_eV": 6.41, "bare_electron_affinity_eV": 3.28}, "film": {"formula": "YCrO3", "space_group": "Pnma", "lattice_lengths_A": [5.527, 7.524, 5.227], "face": "(100)", "cells_in_the_ending": 1, "outer_planes_before_relaxing": "O₂, YO at 0.8 Å, Cr₂O at 1.2 Å, Y at 1.5 Å", "on_the_relaxed_bare_face": "each element's outermost atom lies at a depth of 0.0 Å for O, 0.7 Å for Y and 0.9 Å for Cr", "space_group_note": "The group is that without the spins. The cell was relaxed in a magnetic order of lower symmetry.", "note": "The lattice lengths are the unstrained crystal's, and the bare levels the strained film's.", "hse06_gap_eV": 4.43, "r2scan_rvv10_gap_without_spin_orbit_coupling_eV": 2.53, "spin_orbit_coupling_included": false, "bare_ionisation_energy_eV": 6.53, "bare_electron_affinity_eV": 2.1}, "fit": "2 cells of YCrO₃(100) on 2 of CuAlS₂(110), with [010] along [1-10], in 78.0 Å² and 220 atoms; the film is strained by −0.1% and −0.8% in the plane and +0.4% along its normal", "values": {"valence_offset_eV": -1.34, "conduction_offset_eV": -0.04, "work_of_separation_J_per_m2": 1.57, "shortest_distance_across_A": 1.78, "interface_dipole_eV": -1.21, "alignment": "between types I and II, as the two conduction edges are nearly level"}, "standard_errors": {}, "definitions": {"valence_offset_eV": "The film's valence edge less the substrate's.", "conduction_offset_eV": "The film's conduction edge less the substrate's.", "work_of_separation_J_per_m2": "The energy to part the interface into two relaxed slabs, with the film still strained.", "shortest_distance_across_A": "The shortest distance between an atom of the substrate and one of the film.", "interface_dipole_eV": "How far joining raises the film's levels against the substrate's, from where a common vacuum level puts them."}, "search": ["the learned potential PET-MAD, with D3's dispersion, relaxed 32 placings, and has a work of separation of 1.52 J/m² for this one", "CuAlS₂ ends, before relaxing and in one cell of its face, in CuAlS₂, CuAlS₂ at 1.9 Å", "YCrO₃ ends, before relaxing and in one cell of its face, in O₂, YO at 0.8 Å, Cr₂O at 1.2 Å, Y at 1.5 Å", "the potential has no spin, and was given Ga in place of Cr"], "other_endings": [], "bonding": "shortest distance across 1.78 Å (O–Al, the film's atom first); contacts within 1.17 times their covalent radii and 0.7 Å of both atoms' shortest: O–Al 2.6 per nm² at 1.78–1.79 Å, O–Cu 2.6 per nm² at 2.07–2.08 Å, Cr–Cu 2.6 per nm² at 2.68–2.69 Å, Y–S 3.8 per nm² at 2.81–3.26 Å", "magnetism": ["bulk YCrO₃ is antiferromagnetic, with 2.8 µB on Cr, which came lowest from 4 collinear starts in VASP's r²SCAN before it was relaxed, by 7 meV for each magnetic atom; longer and non-collinear orders weren't tried, and the real crystal's may differ", "in our DFT code's spheres, which differ from VASP's, its magnetic atoms nearest the interface have 2.2 to 2.3 µB on Cr, against 2.2 µB on Cr at the bare face; inside the slab they have 2.3 µB on Cr", "YCrO₃'s cells are counted as magnetic ones, and its slab's moments needn't cancel", "YCrO₃'s edges leave out spin–orbit coupling", "with spins started as in the bulk, the joined cell has 0.0 µB, and its parts 0.0"], "moments_of_the_structures_atoms_bohr_magnetons": [0.0, -0.0, 0.0, 0.0, 0.0, 0.0, -0.0, 0.0, -0.0, 0.0, -0.0, 0.0, 0.0, -0.0, 0.0, 0.0, 0.0, -0.0, 0.0, 0.0, 0.0, 0.0, 0.0, 0.0, 0.0, -0.0, -0.0, 0.0, 0.0, -0.0, -0.0, 0.0, 0.0, -0.01, 0.0, -0.0, 0.0, -0.03, -0.0, 0.0, 0.0, 0.0, -0.0, 0.0, 0.0, -0.0, 0.0, -0.0, -0.0, 0.0, 0.0, 0.0, -0.0, 0.0, -0.0, 0.0, -0.0, 0.0, 0.0, -0.0, 0.0, -0.0, -0.0, -0.0, -0.0, 0.0, 0.0, -0.0, -0.0, 0.0, 0.0, -0.0, -0.0, 0.0, 0.0, 0.0, 0.0, 0.03, 0.0, -0.01, -0.04, 0.04, -0.0, 0.0, 2.22, -2.22, -0.0, 0.0, -0.01, 0.0, -0.01, 0.0, 0.0, -0.0, -2.3, 2.3, 0.0, -0.0, 0.0, -0.0, -0.01, 0.01, 0.0, -0.0, 2.32, -2.31, -0.0, -0.0, -0.0, 0.0, 0.0, -0.0, -0.0, -0.0, -2.31, 2.32, -0.0, -0.0, 0.0, -0.0, -0.0, 0.0, -0.0, -0.0, 2.32, -2.31, -0.0, -0.0, -0.0, 0.0, 0.0, -0.0, 0.0, -0.0, -2.3, 2.29, -0.0, 0.0, -0.0, 0.01, -0.01, 0.0, -0.0, 0.0, 2.24, -2.27, -0.01, 0.0, -0.03, 0.01, -0.04, 0.04, -0.0, 0.0, 2.22, -2.22, 0.0, 0.0, -0.01, 0.0, -0.01, 0.0, 0.0, -0.0, -2.3, 2.3, 0.0, -0.0, 0.0, -0.0, -0.01, 0.01, 0.0, -0.0, 2.32, -2.31, -0.0, -0.0, -0.0, 0.0, 0.0, -0.0, -0.0, -0.0, -2.31, 2.32, -0.0, -0.0, 0.0, -0.0, -0.0, 0.0, -0.0, 0.0, 2.32, -2.31, -0.0, 0.0, -0.0, 0.0, 0.0, -0.0, -0.0, 0.0, -2.29, 2.29, -0.0, 0.0, -0.01, -0.0, -0.0, 0.01, 0.0, -0.0, 2.24, -2.22, 0.01, -0.0, -0.02, 0.03], "structure": {"cell_A": [[4.338, 6.073, 0.0], [-8.5, 6.073, 0.0], [0.0, 0.0, 50.4]], "symbols": "S Cu Al S S Cu Al S S Cu Al S S Cu Al S S Cu Al S S Cu Al S S Cu Al S S Cu Al S S Cu Al S S Cu Al S S Cu Al S S Cu Al S S Cu Al S S Cu Al S S Cu Al S S Cu Al S S Cu Al S S Cu Al S S Cu Al S S Cu Al S O O Y O Cr Cr O Y O O O O Y O Cr Cr O Y O O O O Y O Cr Cr O Y O O O O Y O Cr Cr O Y O O O O Y O Cr Cr O Y O O O O Y O Cr Cr O Y O O O O Y O Cr Cr O Y O O O O Y O Cr Cr O Y O O O O Y O Cr Cr O Y O O O O Y O Cr Cr O Y O O O O Y O Cr Cr O Y O O O O Y O Cr Cr O Y O O O O Y O Cr Cr O Y O O O O Y O Cr Cr O Y O O", "substrate_atoms": 80, "positions_from_the_learned_potential_A": [[-1.0, 5.33, 6.51], [-5.64, 6.25, 7.42], [-3.41, 9.49, 7.43], [-5.28, 8.42, 6.88], [0.04, 2.18, 8.69], [-1.89, 5.83, 8.53], [2.13, 3.02, 8.71], [2.25, 5.28, 8.78], [-5.29, 8.34, 10.58], [-3.12, 9.09, 10.54], [-5.27, 6.08, 10.58], [-0.98, 5.32, 10.61], [2.21, 5.33, 12.43], [2.17, 3.04, 12.45], [-2.08, 6.07, 12.45], [0.01, 2.26, 12.48], [-1.03, 5.29, 14.29], [-5.29, 6.07, 14.32], [-3.12, 9.11, 14.32], [-5.25, 8.37, 14.34], [0.04, 2.3, 16.16], [-2.08, 6.07, 16.18], [2.17, 3.04, 16.18], [2.18, 5.29, 16.21], [-5.28, 8.33, 18.02], [-3.12, 9.11, 18.05], [-5.29, 6.07, 18.05], [-1.0, 5.33, 18.07], [2.22, 5.31, 19.86], [-6.31, 9.09, 19.93], [-2.08, 6.07, 19.93], [0.02, 2.26, 19.93], [-1.01, 5.29, 21.75], [-5.26, 6.04, 21.88], [-3.1, 9.12, 21.72], [-5.24, 8.36, 21.81], [0.13, 2.34, 23.65], [4.22, 6.1, 23.61], [-6.16, 9.32, 23.63], [2.06, 5.44, 23.7], [-7.42, 5.33, 6.51], [0.78, 6.25, 7.42], [-1.33, 3.42, 7.43], [-3.2, 2.35, 6.88], [-2.04, 8.26, 8.69], [-3.97, 11.91, 8.53], [0.05, 9.09, 8.71], [-4.16, 5.28, 8.78], [1.13, 8.34, 10.58], [-1.04, 3.02, 10.54], [1.15, 6.08, 10.58], [-7.4, 5.32, 10.61], [-4.21, 5.33, 12.43], [0.09, 9.11, 12.45], [4.34, 6.07, 12.45], [-2.07, 8.33, 12.48], [-3.11, 11.37, 14.29], [1.13, 6.07, 14.32], [-1.04, 3.04, 14.32], [-3.17, 2.3, 14.34], [-2.04, 8.37, 16.16], [4.34, 6.07, 16.18], [0.09, 9.11, 16.18], [-4.24, 5.29, 16.21], [1.14, 8.33, 18.02], [-1.04, 3.04, 18.05], [1.13, 6.07, 18.05], [-7.42, 5.33, 18.07], [-4.23, 5.35, 19.91], [-4.22, 3.06, 19.93], [-8.49, 6.07, 19.93], [-2.04, 8.33, 19.88], [-3.11, 11.38, 21.78], [1.17, 6.02, 21.74], [-1.0, 3.04, 21.78], [-3.13, 2.27, 21.77], [-2.09, 8.33, 23.51], [-2.15, 6.03, 23.6], [0.06, 8.99, 23.6], [-4.25, 5.2, 23.74], [0.34, 4.15, 43.89], [-1.65, 1.37, 43.89], [0.9, 6.24, 43.29], [-3.05, 4.47, 43.29], [-4.6, 3.44, 42.91], [-2.58, 6.28, 42.91], [2.68, 4.96, 42.96], [-1.33, 3.25, 42.75], [-0.91, 5.71, 41.92], [0.8, 8.12, 41.92], [0.82, 3.53, 41.23], [-0.91, 1.11, 41.22], [-1.21, 7.74, 40.63], [-1.82, 3.59, 40.45], [-2.45, 1.77, 40.24], [-0.3, 4.78, 40.23], [1.24, 5.99, 40.09], [0.68, 1.8, 39.8], [-1.33, 6.04, 39.1], [0.36, 8.41, 39.1], [0.31, 3.86, 38.54], [-1.39, 1.48, 38.53], [0.72, 6.37, 37.81], [-3.05, 4.47, 37.63], [-0.24, 9.34, 37.43], [-2.41, 6.31, 37.43], [2.48, 5.11, 37.24], [-1.29, 3.21, 37.05], [-0.88, 5.72, 36.33], [0.82, 8.1, 36.33], [0.78, 3.54, 35.76], [-0.92, 1.16, 35.76], [-1.24, 7.76, 35.04], [-1.82, 3.59, 34.85], [-2.45, 1.75, 34.65], [-0.28, 4.79, 34.66], [1.25, 5.99, 34.46], [0.67, 1.82, 34.27], [-1.35, 6.04, 33.55], [0.35, 8.41, 33.55], [0.31, 3.86, 32.99], [-1.39, 1.48, 32.98], [0.72, 6.37, 32.26], [-3.05, 4.47, 32.08], [-0.24, 9.34, 31.88], [-2.41, 6.31, 31.88], [2.48, 5.11, 31.69], [-1.29, 3.21, 31.5], [-0.88, 5.72, 30.78], [0.82, 8.1, 30.78], [0.77, 3.55, 30.17], [-0.95, 1.14, 30.16], [-1.27, 7.78, 29.5], [-1.8, 3.56, 29.26], [1.86, 7.81, 29.07], [-0.29, 4.81, 29.08], [1.22, 6.01, 28.81], [0.69, 1.77, 28.76], [-1.46, 6.03, 28.12], [0.35, 8.44, 28.06], [0.24, 3.91, 27.29], [-1.49, 1.52, 27.16], [0.81, 6.32, 26.47], [-3.13, 4.5, 26.58], [-0.26, 9.29, 26.5], [-2.32, 6.37, 26.45], [2.56, 5.02, 26.5], [-1.41, 3.38, 25.83], [-1.01, 5.57, 25.35], [0.8, 8.39, 25.12], [-3.91, 7.19, 43.89], [-5.9, 4.4, 43.89], [-3.35, 9.27, 43.29], [-7.3, 7.51, 43.29], [-0.35, 0.4, 42.91], [1.67, 3.24, 42.91], [-1.57, 8.0, 42.96], [-5.58, 6.28, 42.75], [-5.16, 8.75, 41.92], [-3.45, 11.15, 41.92], [-3.43, 6.57, 41.23], [-5.16, 4.15, 41.22], [3.04, 4.7, 40.63], [-6.07, 6.63, 40.45], [-6.7, 4.81, 40.24], [-4.55, 7.81, 40.23], [-3.01, 9.03, 40.09], [-3.57, 4.84, 39.8], [-5.58, 9.08, 39.1], [-3.89, 11.44, 39.1], [-3.94, 6.9, 38.54], [-5.64, 4.52, 38.53], [-3.53, 9.41, 37.81], [-7.3, 7.51, 37.63], [4.01, 6.31, 37.43], [1.84, 3.27, 37.43], [-1.77, 8.14, 37.24], [-5.54, 6.24, 37.05], [-5.13, 8.75, 36.33], [-3.43, 11.13, 36.33], [-3.47, 6.58, 35.76], [-5.17, 4.2, 35.76], [3.01, 4.72, 35.04], [-6.07, 6.62, 34.85], [-6.7, 4.79, 34.65], [-4.54, 7.83, 34.66], [-3.0, 9.03, 34.46], [-3.58, 4.85, 34.27], [-5.6, 9.07, 33.55], [-3.9, 11.45, 33.55], [-3.94, 6.9, 32.99], [-5.64, 4.52, 32.98], [-3.53, 9.41, 32.26], [-7.3, 7.51, 32.08], [4.01, 6.31, 31.88], [1.84, 3.27, 31.88], [-1.77, 8.14, 31.69], [-5.54, 6.24, 31.5], [-5.13, 8.75, 30.78], [-3.43, 11.13, 30.78], [-3.47, 6.59, 30.17], [-5.18, 4.18, 30.18], [2.97, 4.76, 29.48], [-6.03, 6.61, 29.28], [-2.37, 10.86, 29.09], [-4.52, 7.84, 29.1], [-3.02, 9.04, 28.83], [-3.55, 4.85, 28.75], [-5.63, 9.03, 28.1], [-3.88, 11.56, 28.12], [-4.0, 6.99, 27.19], [-5.68, 4.58, 27.32], [-3.53, 9.4, 26.56], [-7.37, 7.57, 26.55], [4.02, 6.22, 26.44], [1.89, 3.28, 26.52], [-1.76, 8.18, 26.34], [-5.71, 6.29, 25.82], [-5.43, 8.67, 25.13], [-3.31, 11.29, 25.34]], "relaxed_positions_A": [[-1.0, 5.33, 6.51], [-5.64, 6.25, 7.42], [-3.41, 9.49, 7.43], [-5.28, 8.42, 6.88], [0.04, 2.18, 8.69], [-1.89, 5.83, 8.53], [2.13, 3.02, 8.71], [2.25, 5.28, 8.78], [-5.29, 8.34, 10.58], [-3.12, 9.09, 10.54], [-5.27, 6.08, 10.58], [-0.98, 5.32, 10.61], [2.21, 5.33, 12.43], [2.17, 3.04, 12.45], [-2.08, 6.07, 12.45], [0.01, 2.26, 12.48], [-1.03, 5.29, 14.29], [-5.29, 6.07, 14.32], [-3.12, 9.11, 14.32], [-5.25, 8.37, 14.34], [0.04, 2.3, 16.16], [-2.08, 6.07, 16.18], [2.17, 3.04, 16.18], [2.18, 5.29, 16.21], [-5.28, 8.33, 18.02], [-3.12, 9.11, 18.05], [-5.29, 6.07, 18.05], [-1.0, 5.33, 18.07], [2.21, 5.3, 19.87], [-6.31, 9.08, 19.93], [-2.09, 6.05, 19.92], [0.03, 2.25, 19.93], [-1.06, 5.27, 21.78], [-5.27, 5.97, 21.92], [-3.1, 9.08, 21.71], [-5.22, 8.29, 21.79], [0.15, 2.33, 23.66], [4.23, 6.06, 23.7], [-6.1, 9.27, 23.61], [2.07, 5.38, 23.69], [-7.42, 5.33, 6.51], [0.78, 6.25, 7.42], [-1.33, 3.42, 7.43], [-3.2, 2.35, 6.88], [-2.04, 8.26, 8.69], [-3.97, 11.91, 8.53], [0.05, 9.09, 8.71], [-4.16, 5.28, 8.78], [1.13, 8.34, 10.58], [-1.04, 3.02, 10.54], [1.15, 6.08, 10.58], [-7.4, 5.32, 10.61], [-4.21, 5.33, 12.43], [0.09, 9.11, 12.45], [4.34, 6.07, 12.45], [-2.07, 8.33, 12.48], [-3.11, 11.37, 14.29], [1.13, 6.07, 14.32], [-1.04, 3.04, 14.32], [-3.17, 2.3, 14.34], [-2.04, 8.37, 16.16], [4.34, 6.07, 16.18], [0.09, 9.11, 16.18], [-4.24, 5.29, 16.21], [1.14, 8.33, 18.02], [-1.04, 3.04, 18.05], [1.13, 6.07, 18.05], [-7.42, 5.33, 18.07], [-4.23, 5.34, 19.92], [-4.23, 3.05, 19.92], [-8.5, 6.06, 19.93], [-2.04, 8.32, 19.88], [-3.14, 11.35, 21.79], [1.12, 5.99, 21.76], [-0.99, 3.01, 21.79], [-3.11, 2.23, 21.76], [-2.09, 8.3, 23.53], [-2.18, 5.99, 23.7], [0.1, 8.9, 23.6], [-4.3, 5.11, 23.82], [0.28, 4.22, 43.79], [-1.71, 1.44, 43.79], [0.84, 6.31, 43.2], [-3.11, 4.54, 43.2], [-4.67, 3.51, 42.82], [-2.64, 6.35, 42.82], [2.62, 5.03, 42.86], [-1.39, 3.32, 42.66], [-0.97, 5.78, 41.83], [0.74, 8.19, 41.83], [0.76, 3.61, 41.13], [-0.97, 1.18, 41.13], [-1.27, 7.81, 40.54], [-1.88, 3.66, 40.35], [-2.51, 1.84, 40.14], [-0.37, 4.85, 40.14], [1.18, 6.06, 39.99], [0.62, 1.87, 39.71], [-1.39, 6.11, 39.01], [0.3, 8.48, 39.01], [0.25, 3.93, 38.44], [-1.45, 1.55, 38.44], [0.66, 6.44, 37.72], [-3.11, 4.54, 37.53], [-0.3, 9.41, 37.34], [-2.47, 6.38, 37.34], [2.42, 5.18, 37.14], [-1.35, 3.28, 36.95], [-0.94, 5.79, 36.23], [0.76, 8.17, 36.23], [0.72, 3.61, 35.66], [-0.99, 1.24, 35.67], [-1.31, 7.83, 34.94], [-1.88, 3.66, 34.76], [-2.52, 1.82, 34.56], [-0.35, 4.86, 34.56], [1.19, 6.06, 34.37], [0.61, 1.89, 34.18], [-1.41, 6.11, 33.46], [0.29, 8.48, 33.46], [0.25, 3.93, 32.89], [-1.45, 1.55, 32.89], [0.66, 6.44, 32.17], [-3.11, 4.54, 31.98], [-0.3, 9.41, 31.79], [-2.47, 6.38, 31.79], [2.42, 5.18, 31.59], [-1.35, 3.28, 31.4], [-0.94, 5.79, 30.68], [0.76, 8.17, 30.68], [0.72, 3.62, 30.12], [-1.01, 1.21, 30.12], [-1.34, 7.87, 29.39], [-1.87, 3.65, 29.23], [1.81, 7.9, 29.0], [-0.36, 4.88, 29.02], [1.13, 6.1, 28.79], [0.6, 1.86, 28.68], [-1.51, 6.1, 28.03], [0.29, 8.54, 27.96], [0.21, 3.95, 27.34], [-1.53, 1.6, 27.27], [0.74, 6.41, 26.48], [-3.12, 4.55, 26.55], [-0.28, 9.4, 26.39], [-2.37, 6.37, 26.35], [2.51, 5.1, 26.51], [-1.43, 3.39, 25.86], [-0.97, 5.55, 25.32], [0.86, 8.35, 25.11], [-3.97, 7.26, 43.79], [-5.96, 4.47, 43.79], [-3.41, 9.35, 43.2], [-7.36, 7.58, 43.2], [-0.42, 0.48, 42.82], [1.61, 3.31, 42.82], [-1.63, 8.07, 42.86], [-5.64, 6.36, 42.66], [-5.22, 8.82, 41.83], [-3.51, 11.23, 41.83], [-3.49, 6.64, 41.13], [-5.22, 4.22, 41.13], [2.98, 4.77, 40.54], [-6.13, 6.7, 40.35], [-6.76, 4.88, 40.14], [-4.62, 7.89, 40.14], [-3.07, 9.1, 39.99], [-3.63, 4.91, 39.71], [-5.64, 9.15, 39.01], [-3.95, 11.52, 39.01], [-4.0, 6.97, 38.44], [-5.7, 4.59, 38.44], [-3.59, 9.48, 37.72], [-7.36, 7.58, 37.53], [3.95, 6.38, 37.34], [1.78, 3.34, 37.34], [-1.83, 8.21, 37.14], [-5.6, 6.31, 36.95], [-5.19, 8.82, 36.23], [-3.49, 11.21, 36.23], [-3.53, 6.65, 35.66], [-5.24, 4.27, 35.67], [2.94, 4.8, 34.94], [-6.13, 6.7, 34.76], [-6.77, 4.86, 34.56], [-4.6, 7.9, 34.56], [-3.06, 9.1, 34.37], [-3.64, 4.93, 34.18], [-5.66, 9.14, 33.46], [-3.96, 11.52, 33.46], [-4.0, 6.97, 32.89], [-5.7, 4.59, 32.89], [-3.59, 9.48, 32.17], [-7.36, 7.58, 31.98], [3.95, 6.38, 31.79], [1.78, 3.34, 31.79], [-1.83, 8.21, 31.59], [-5.6, 6.31, 31.4], [-5.19, 8.82, 30.68], [-3.49, 11.21, 30.68], [-3.53, 6.67, 30.13], [-5.24, 4.24, 30.12], [2.89, 4.84, 29.37], [-6.11, 6.7, 29.22], [-2.43, 10.94, 29.02], [-4.6, 7.9, 29.01], [-3.1, 9.13, 28.77], [-3.62, 4.93, 28.69], [-5.72, 9.09, 27.99], [-3.94, 11.66, 28.04], [-4.06, 7.03, 27.26], [-5.71, 4.63, 27.34], [-3.54, 9.4, 26.51], [-7.45, 7.64, 26.46], [3.98, 6.28, 26.36], [1.82, 3.37, 26.42], [-1.74, 8.18, 26.34], [-5.76, 6.38, 25.86], [-5.36, 8.67, 25.12], [-3.3, 11.28, 25.33]], "largest_force_eV_per_A": 0.053}, "run_times": ["structure search with the learned potential PET-MAD and D3 (220 atoms): 542 s on 16 vCPUs (AMD EPYC).", "r²SCAN+rVV10 potentials and edges of a bulk crystal in our DFT code, 2 runs (8 to 20 atoms): 6 to 12 s each on 16 vCPUs (AMD EPYC).", "HSE06 band edges of a bulk crystal in our DFT code, 2 runs (8 to 20 atoms): 15 to 19 s each on 16 vCPUs (AMD EPYC).", "r²SCAN+rVV10 relaxation of a slab in our DFT code, 4 runs (80 to 220 atoms): 49 to 3,976 s each on 16 vCPUs (AMD EPYC, Intel Xeon).", "r²SCAN+rVV10 single point of a slab in our DFT code (220 atoms): 469 s on 60 vCPUs (Intel Xeon).", "r²SCAN+rVV10 single point of a slab in our DFT code, 2 runs (80 to 140 atoms): 33 to 165 s each on 16 vCPUs (AMD EPYC, Intel Xeon)."]}